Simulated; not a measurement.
{"material": "P2₁/c Ca₃WO₆(010) on F-43m SiGe(110)", "family": "junctions of semiconductors and insulators", "design": {"substrate": "SiGe", "film": "Ca3WO6", "fit": 1}, "method": "One abrupt interface between two stoichiometric slabs in vacuum, at 0 K, with the film strained to the substrate. Indices are on the axes of each space group's standard setting. Each crystal was relaxed beforehand in r²SCAN+rVV10 in VASP. The learned potential PET-MAD ranked its faces and endings, and with D3 chose the arrangement, and but for magnetic metals and some other magnets set the film's thinning and inner displacements and each slab's far face, which DFT holds as they are. r²SCAN+rVV10 in our DFT code (PAW, 480 eV, dipole correction) relaxed up to 6 Å on each side of the interface, and the same atoms of each slab alone, for up to three pairs of endings. The values are those of the pair with the highest work of separation less the cost of its two cuts, which is the potential's less what the bare slabs gain in DFT. Band edges are those of the unstrained bulk crystals in HSE06, plus any spin–orbit shift from r²SCAN in VASP, lined up by the atoms' potentials in each slab's middle, and followed to the interface along any field there.", "check_against_measurements": {"summary": "The valence offsets were compared with published measurements on 103 pairs, whatever face was measured, and the conduction offsets on 40, many of them derived from measured gaps. They were 0.91 and 0.93 eV off (root mean square). Half of the valence offsets were within 0.38 eV, but 19 missed by over 1 eV, and the worst by 3.9 eV. Sorted afterwards, those with a face that is said to be made neutral by a partly filled plane, or with a warning of a field, did no better than predicting no change, and those with a gap of over 6 eV were about 1.2 eV off. The work and the dipole are unchecked. About a fifth of the library was added after this comparison: most of its magnets, ordered alloys and semimetals, every crystal of over 24 atoms, and those with Pr, Nd or a noble gas.", "properties": {"valence offset": {"bar": "missed, with a mean error in a change of 0.92 eV, against a bar of 0.35 and 1.76 for predicting no change", "least_change_taken_as_resolved": "0.95 eV"}, "conduction offset": {"bar": "missed, with a mean error in a change of 0.70 eV, against a bar of 0.35 and 1.42 for predicting no change", "least_change_taken_as_resolved": "0.95 eV"}}}, "known_limit": "Our DFT code often warns that a k-mesh, which is shifted off Γ, lacks the crystal's symmetry. For 107 bulk crystals with that warning, the HSE06 gaps were within 0.1 eV of VASP's. Its effect on the slabs is untested.", "warnings": ["Nothing tests how far the two crystals would react in time, or whether this interface could be grown. Other faces, endings or oxygen contents can give very different values."], "caution": "Some of these results are doubtful; see the notes after them.", "substrate": {"formula": "SiGe", "space_group": "F-43m", "lattice_lengths_A": [5.53, 5.53, 5.53], "face": "(110)", "cells_in_the_ending": 1, "outer_planes_before_relaxing": "SiGe, SiGe at 2.0 Å", "on_the_relaxed_bare_face": "each element's outermost atom lies at a depth of 0.0 Å for Ge and 0.8 Å for Si", "hse06_gap_eV": 1.01, "r2scan_rvv10_gap_without_spin_orbit_coupling_eV": 0.72, "spin_orbit_coupling_included": true, "bare_ionisation_energy_eV": 5.15, "bare_electron_affinity_eV": 4.15}, "film": {"formula": "Ca3WO6", "space_group": "P2_1/c", "lattice_lengths_A": [5.518, 5.811, 9.664], "face": "(010)", "cells_in_the_ending": 1, "outer_planes_before_relaxing": "O₂, CaO at 1.0 Å, CaW at 1.3 Å, CaO at 1.6 Å", "on_the_relaxed_bare_face": "each element's outermost atom lies at a depth of 0.0 Å for O, 0.6 Å for Ca and 1.2 Å for W", "note": "The lattice lengths are the unstrained crystal's, and the bare levels the strained film's.", "hse06_gap_eV": 4.62, "r2scan_rvv10_gap_without_spin_orbit_coupling_eV": 3.63, "spin_orbit_coupling_included": true, "bare_ionisation_energy_eV": 7.4, "bare_electron_affinity_eV": 2.78}, "fit": "1 cell of Ca₃WO₆(010) on 2 of SiGe(110), with [100] along [001], in 43.3 Å² and 122 atoms; the film is strained by +0.3% and −1.9% in the plane and +0.6% along its normal", "values": {"valence_offset_eV": -4.16, "conduction_offset_eV": -0.55, "work_of_separation_J_per_m2": 1.77, "shortest_distance_across_A": 1.7, "interface_dipole_eV": -1.91, "alignment": "staggered (type II), with the lower conduction edge in Ca₃WO₆ and the higher valence edge in SiGe"}, "standard_errors": {}, "definitions": {"valence_offset_eV": "The film's valence edge less the substrate's.", "conduction_offset_eV": "The film's conduction edge less the substrate's.", "work_of_separation_J_per_m2": "The energy to part the interface into two relaxed slabs, with the film still strained.", "shortest_distance_across_A": "The shortest distance between an atom of the substrate and one of the film.", "interface_dipole_eV": "How far joining raises the film's levels against the substrate's, from where a common vacuum level puts them."}, "search": ["the learned potential PET-MAD, with D3's dispersion, relaxed 32 placings of 2 pairs of endings, and has a work of separation of 1.88 J/m² for this one", "SiGe ends, before relaxing and in one cell of its face, in SiGe, SiGe at 2.0 Å", "Ca₃WO₆ ends, before relaxing and in one cell of its face, in O₂, CaO at 1.0 Å, CaW at 1.3 Å, CaO at 1.6 Å", "the far face of SiGe, away from the interface, is capped with hydrogen, which the count of atoms includes"], "other_endings": ["in the same DFT with Ca₃WO₆ ending in O, O at 0.6 Å, CaO at 1.3 Å, CaW at 1.6 Å (the cut goes through a plane of O₂, and leaves it partly filled, with O), which ranks 0.31 J/m² behind: valence offset −4.18 eV, conduction offset −0.56 eV, dipole −1.88 eV and work of separation 1.49 J/m², with a bare ionisation energy of 7.45 eV for Ca₃WO₆ and O–Si nearest across (its joined cell's furthest atom, of Ca, moved 0.41 Å; less sure, for states deep in a bare slab's gap)"], "bonding": "shortest distance across 1.70 Å (O–Si, the film's atom first); contacts within 1.17 times their covalent radii and 0.7 Å of both atoms' shortest: O–Si 4.6 per nm² at 1.70–1.78 Å, Ca–Ge 9.2 per nm² at 3.08–3.22 Å", "structure": {"cell_A": [[0.0, 5.53, 0.0], [-7.821, 0.0, 0.0], [0.0, 0.0, 57.6]], "symbols": "Ge Si Ge Si Ge Si Ge Si Ge Si Ge Si Ge Si Ge Si Ge Si Ge Si Ge Si Ge Si H H Ge Si Ge Si Ge Si Ge Si Ge Si Ge Si Ge Si Ge Si Ge Si Ge Si Ge Si Ge Si H H O O Ca O Ca W O Ca O O O O Ca O Ca W O Ca O O O O Ca O Ca W O Ca O O O O Ca O Ca W O Ca O O O O Ca O Ca W O Ca O O O O Ca O Ca W O Ca O O O O Ca O Ca W O Ca O O", "substrate_atoms": 52, "positions_from_the_learned_potential_A": [[-1.95, 2.75, 8.15], [-7.81, 1.4, 8.14], [-3.9, 0.0, 10.07], [-1.95, 4.15, 10.07], [-1.95, 2.77, 12.03], [-3.91, 1.38, 12.03], [-3.91, 0.0, 13.98], [-1.96, 4.15, 13.98], [-1.96, 2.77, 15.94], [-3.91, 1.38, 15.94], [-3.91, 5.53, 17.89], [-1.96, 4.15, 17.89], [-1.96, 2.77, 19.85], [-3.91, 1.38, 19.85], [-3.91, 0.0, 21.8], [-1.96, 4.15, 21.8], [-1.96, 2.77, 23.76], [-3.91, 1.38, 23.76], [-3.9, 5.51, 25.69], [-1.94, 4.12, 25.75], [-1.97, 2.75, 27.74], [-3.92, 1.37, 27.62], [-3.95, 0.23, 29.66], [-2.02, 4.32, 29.63], [-1.95, 3.64, 6.9], [-7.81, 0.52, 6.93], [-5.86, 2.75, 8.15], [-3.9, 1.4, 8.14], [-7.81, 0.0, 10.07], [-5.86, 4.15, 10.07], [-5.86, 2.77, 12.03], [-7.82, 1.38, 12.03], [0.0, 0.0, 13.98], [-5.87, 4.15, 13.98], [-5.87, 2.77, 15.94], [0.0, 1.38, 15.94], [0.0, 5.53, 17.89], [-5.87, 4.15, 17.89], [-5.87, 2.77, 19.85], [0.0, 1.38, 19.85], [0.0, 0.0, 21.8], [-5.87, 4.15, 21.8], [-5.87, 2.77, 23.76], [0.0, 1.38, 23.76], [-0.02, 0.02, 25.73], [-5.88, 4.16, 25.71], [-5.87, 2.73, 27.61], [-0.01, 1.34, 27.75], [-7.78, 0.04, 29.75], [-5.75, 4.13, 29.54], [-5.86, 3.64, 6.9], [-3.9, 0.52, 6.93], [-5.7, 1.63, 50.7], [-1.53, 1.06, 50.58], [-3.7, 2.09, 49.97], [-0.03, 4.43, 50.22], [-5.69, 5.1, 50.03], [-1.59, 5.11, 49.51], [-3.48, 5.34, 49.55], [-7.51, 2.27, 49.65], [-2.03, 3.35, 48.91], [-5.07, 3.23, 48.4], [-1.15, 0.33, 47.93], [-5.96, 0.62, 47.89], [-3.86, 4.91, 47.19], [-7.4, 2.88, 47.25], [-1.7, 2.31, 46.85], [-5.64, 2.23, 46.9], [-3.84, 1.61, 46.59], [-7.42, 5.05, 46.43], [-5.27, 3.78, 45.79], [-2.29, 4.1, 45.55], [-6.2, 1.32, 45.25], [-1.34, 1.05, 44.96], [-3.65, 2.33, 44.3], [-7.78, 4.36, 44.26], [-5.65, 5.01, 43.94], [-1.74, 5.01, 43.94], [-3.51, 0.13, 43.62], [-7.64, 2.16, 43.58], [-2.13, 3.44, 42.92], [-5.1, 3.15, 42.63], [-1.18, 0.39, 42.33], [-6.04, 0.67, 42.04], [-3.73, 4.92, 41.37], [-7.42, 2.89, 41.34], [-1.73, 2.24, 41.02], [-5.65, 2.24, 41.02], [-3.87, 1.59, 40.7], [-7.56, 5.09, 40.66], [-5.25, 3.81, 40.0], [-2.29, 4.1, 39.71], [-6.2, 1.32, 39.41], [-1.34, 1.05, 39.11], [-3.65, 2.33, 38.45], [-7.78, 4.36, 38.41], [-5.65, 5.01, 38.09], [-1.74, 5.01, 38.09], [-3.51, 0.13, 37.77], [-7.64, 2.16, 37.74], [-2.13, 3.44, 37.07], [-5.1, 3.15, 36.79], [-1.15, 0.43, 36.5], [-5.92, 0.67, 36.12], [-3.85, 5.01, 35.58], [-7.45, 2.77, 35.5], [-1.77, 2.2, 35.19], [-5.63, 2.28, 35.12], [-3.87, 1.69, 34.68], [-7.49, 4.95, 35.06], [-5.38, 3.95, 34.24], [-2.05, 4.32, 34.31], [-6.21, 1.5, 33.43], [-1.5, 1.27, 32.95], [-3.88, 2.18, 32.17], [-0.04, 4.4, 32.76], [-5.8, 5.11, 32.29], [-1.82, 5.03, 32.65], [-3.62, 5.3, 32.47], [-7.66, 2.39, 31.74], [-2.04, 3.6, 31.23], [-5.63, 3.24, 30.96]], "relaxed_positions_A": [[-1.95, 2.75, 8.15], [-7.81, 1.4, 8.14], [-3.9, 0.0, 10.07], [-1.95, 4.15, 10.07], [-1.95, 2.77, 12.03], [-3.91, 1.38, 12.03], [-3.91, 0.0, 13.98], [-1.96, 4.15, 13.98], [-1.96, 2.77, 15.94], [-3.91, 1.38, 15.94], [-3.91, 5.53, 17.89], [-1.96, 4.15, 17.89], [-1.96, 2.77, 19.85], [-3.91, 1.38, 19.85], [-3.91, 0.0, 21.8], [-1.96, 4.15, 21.8], [-1.96, 2.77, 23.76], [-3.91, 1.38, 23.76], [-3.91, 5.5, 25.69], [-1.95, 4.12, 25.75], [-1.99, 2.75, 27.75], [-3.94, 1.37, 27.61], [-4.0, 0.24, 29.67], [-2.05, 4.33, 29.6], [-1.95, 3.64, 6.9], [-7.81, 0.52, 6.93], [-5.86, 2.75, 8.15], [-3.9, 1.4, 8.14], [-7.81, 0.0, 10.07], [-5.86, 4.15, 10.07], [-5.86, 2.77, 12.03], [-7.82, 1.38, 12.03], [0.0, 0.0, 13.98], [-5.87, 4.15, 13.98], [-5.87, 2.77, 15.94], [0.0, 1.38, 15.94], [0.0, 5.53, 17.89], [-5.87, 4.15, 17.89], [-5.87, 2.77, 19.85], [0.0, 1.38, 19.85], [0.0, 0.0, 21.8], [-5.87, 4.15, 21.8], [-5.87, 2.77, 23.76], [0.0, 1.38, 23.76], [-0.03, 0.02, 25.73], [-5.89, 4.16, 25.7], [-5.89, 2.73, 27.61], [-0.02, 1.35, 27.74], [-7.79, 0.01, 29.75], [-5.75, 4.1, 29.53], [-5.86, 3.64, 6.9], [-3.9, 0.52, 6.93], [-5.67, 1.66, 50.69], [-1.49, 1.09, 50.57], [-3.67, 2.12, 49.96], [0.01, 4.46, 50.21], [-5.66, 5.13, 50.02], [-1.55, 5.14, 49.5], [-3.45, 5.37, 49.55], [-7.47, 2.3, 49.64], [-1.99, 3.38, 48.9], [-5.03, 3.26, 48.39], [-1.12, 0.36, 47.92], [-5.93, 0.66, 47.88], [-3.82, 4.94, 47.18], [-7.36, 2.91, 47.24], [-1.66, 2.34, 46.84], [-5.6, 2.26, 46.89], [-3.8, 1.64, 46.58], [-7.38, 5.08, 46.42], [-5.24, 3.81, 45.78], [-2.25, 4.13, 45.54], [-6.17, 1.35, 45.24], [-1.3, 1.08, 44.95], [-3.61, 2.36, 44.29], [-7.75, 4.39, 44.25], [-5.61, 5.04, 43.93], [-1.7, 5.04, 43.93], [-3.48, 0.16, 43.61], [-7.61, 2.19, 43.57], [-2.1, 3.47, 42.91], [-5.06, 3.18, 42.62], [-1.15, 0.42, 42.32], [-6.01, 0.7, 42.03], [-3.7, 4.95, 41.36], [-7.39, 2.92, 41.33], [-1.7, 2.27, 41.01], [-5.61, 2.27, 41.01], [-3.83, 1.62, 40.69], [-7.53, 5.12, 40.65], [-5.21, 3.84, 39.99], [-2.25, 4.13, 39.7], [-6.17, 1.35, 39.4], [-1.3, 1.08, 39.1], [-3.61, 2.36, 38.44], [-7.75, 4.39, 38.4], [-5.61, 5.04, 38.08], [-1.7, 5.04, 38.08], [-3.48, 0.16, 37.76], [-7.61, 2.19, 37.73], [-2.1, 3.47, 37.06], [-5.06, 3.18, 36.78], [-1.11, 0.47, 36.51], [-5.9, 0.69, 36.15], [-3.83, 5.02, 35.55], [-7.42, 2.81, 35.52], [-1.73, 2.23, 35.15], [-5.61, 2.29, 35.09], [-3.85, 1.71, 34.68], [-7.46, 4.99, 35.03], [-5.36, 3.96, 34.22], [-2.0, 4.36, 34.31], [-6.23, 1.47, 33.47], [-1.44, 1.28, 32.94], [-3.84, 2.2, 32.12], [-0.01, 4.37, 32.8], [-5.79, 5.12, 32.25], [-1.78, 5.04, 32.63], [-3.58, 5.33, 32.49], [-7.67, 2.42, 31.66], [-2.02, 3.61, 31.23], [-5.62, 3.22, 30.98]], "largest_force_eV_per_A": 0.06}, "notes_on_the_results": {"warnings": ["Alone, the slab of SiGe has states deep in its gap, as a face that isn't fully reconstructed does. Its bare levels, the dipole and the work may therefore be far from a real surface's, and so may the line-up where the crystals hardly bond."]}, "run_times": ["structure search with the learned potential PET-MAD and D3 (122 atoms): 365 s on 16 vCPUs (AMD EPYC).", "r²SCAN+rVV10 potentials and edges of a bulk crystal in our DFT code, 2 runs (2 to 20 atoms): 3 to 10 s each on 16 vCPUs (AMD EPYC, Intel Xeon).", "HSE06 band edges of a bulk crystal in our DFT code (2 atoms): 4 s on 16 vCPUs (AMD EPYC).", "HSE06 band edges of a bulk crystal in our DFT code (20 atoms): 14 s on 60 vCPUs (Intel Xeon).", "r²SCAN+rVV10 relaxation of a slab in our DFT code, 5 runs (52 to 122 atoms): 45 to 260 s each on 16 vCPUs (AMD EPYC).", "r²SCAN+rVV10 single point of a slab in our DFT code, 5 runs (52 to 122 atoms): 40 to 356 s each on 16 vCPUs (AMD EPYC, Intel Xeon)."]}